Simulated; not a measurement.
{"formula": "Fr2PCl7", "space_group": "Fm-3m", "property": "orbital make-up of the electronic states", "method": {"name": "r²SCAN+rVV10, with Löwdin's projections of the states", "program": "our DFT code", "known_error": "In our tests on 61 crystals, our DFT code and VASP agreed within 0.05 eV on a centre and 1 point on a share nine times in ten, but another choice of orbitals often changes a share by 10 to 60% of itself, and typically moves a centre by 0.1 eV, or by 0.3 for an early metal's d and 0.7 for a metal's p."}, "notes": ["Our DFT code projects the states on free atoms' orbitals, made orthogonal by Löwdin's method, and our own script averages over energy, so counts and shares are approximate.", "A shell's centre is the mean energy of the middle 80% of its filled states, over all its element's atoms, and its marks are the means around their 10% and 90% points. Its count includes its share of the bonds, so a formally empty shell has one too.", "Energies are from the valence-band top, and states are counted down to −17 eV. A shell may have gaps between its marks, so its centre is a mean and needn't be a level. Weight in a distant band can pull a mark far out, and the centre too.", "The shares of the highest filled and the lowest empty state are means over any states that are degenerate with them. Those within 0.3 eV can differ, since a flatter band nearby can outweigh that state.", "The rest of the states lies in shells that aren't named, such as most elements' outer s, or in no orbital, as between the atoms. At the lowest empty state it is so large that the named shells are a poor description. Most metals' empty p shells aren't projected on, so their neighbours' counts and shares take in part of that weight.", "The values leave out spin–orbit coupling.", "The remaining notes are on the crystal's structure and ground state.", "Nearly all the compounds of Fr from which the hull is built are copies of like elements' compounds, so a missing competing phase is likelier than usual.", "The gap of a halide in r²SCAN+rVV10 is typically 25 to 35% too narrow, by our tests."], "values": {"filled_shells": {"P 3p": {"electrons_per_atom": 2.6, "centre_eV": null, "lower_mark_eV": null, "upper_mark_eV": -4.8}, "Cl 3p": {"electrons_per_atom": 5.4, "centre_eV": -2.55, "lower_mark_eV": -5.5, "upper_mark_eV": -0.6}}, "shares_within_0.3_eV_of_the_valence_band_top_percent": {"Cl 3p": 96, "P 3p": 2, "the rest": 3}, "shares_within_0.3_eV_of_the_conduction_band_bottom_percent": {"Cl 3p": 64, "the rest": 36}, "shares_of_the_highest_filled_state_percent": {"Cl 3p": 98, "the rest": 2}, "shares_of_the_lowest_empty_state_percent": {"Cl 3p": 60, "the rest": 40}}, "structure": {"cell": {"a": 10.503}, "sites": [["Fr", "8c", 0.25, 0.25, 0.25], ["P", "4a", 0, 0, 0], ["Cl", "4b", 0.5, 0.5, 0.5], ["Cl", "24e", 0.2088, 0, 0]], "relaxed_in": "r²SCAN+rVV10", "starting_structure": "a guess, made by putting other elements into another crystal's structure, with its cell estimated from like compounds, by learned potentials and a fit to DFT's volumes"}, "ground_state": {"method": "r²SCAN+rVV10", "program": "our DFT code", "energy_above_hull_meV_per_atom": 25, "magnetic_order": "none"}, "notes_on_the_results": {"notes": ["Part of P 3p lies far down, among the s bands, which pull its lower mark down to −15.7 eV, and can pull its centre too, which comes out at −8.65 eV, so neither is given as a value."]}, "run_times": {"this_property": ["Our DFT code, r²SCAN+rVV10 single point with density of states (10 atoms, 4×4×4 k-mesh, 9×9×9 k-mesh for the density of states): 18 s on 16 vCPUs (Intel Xeon)."]}}